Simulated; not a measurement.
{"formula": "FrCdCmSe3", "space_group": "Cmcm", "property": "altermagnetism and spin splitting", "method": {"name": "r²SCAN+rVV10", "program": "dft", "known_error": "Its classing of a given order agreed with a second analysis for all 137 antiferromagnets in our tests, so it is as sure as the calculated order and structure."}, "notes": ["The values leave out spin–orbit coupling.", "The remaining notes are on the crystal's structure and ground state.", "Nearly all the compounds of Cm and Fr from which the hull is built are copies of like elements' compounds, so a missing competing phase is likelier than usual.", "The gap in r²SCAN+rVV10 is typically 20 to 30% too narrow, by our tests.", "With spin–orbit coupling a gap in r²SCAN+rVV10 is usually too narrow, so it needn't be nearer the real one than the gap without.", "r²SCAN+rVV10 can choose the wrong magnetic order, or give one to a crystal that really has none."], "caution": "The crystal's structure or ground state is in some doubt; see the notes after the results.", "values": {"is_altermagnet": false, "largest_spin_moment_within_a_sphere_μB": 6.76, "best_other_order_less_best_altermagnet_meV_per_magnetic_atom": -5.4}, "structure": {"cell": {"a": 4.318, "b": 16.114, "c": 11.257}, "sites": [["Fr", "4c", 0, 0.2578, 0.25], ["Cd", "4c", 0, 0.542, 0.25], ["Cm", "4a", 0, 0, 0], ["Se", "4c", 0, 0.9424, 0.25], ["Se", "8f", 0, 0.3798, 0.5476]], "relaxed_in": "r²SCAN+rVV10", "starting_structure": "a guess, made by putting other elements into another crystal's structure, with its cell estimated from like compounds, by learned potentials and a fit to DFT's volumes"}, "ground_state": {"method": "r²SCAN+rVV10", "program": "dft", "energy_above_hull_meV_per_atom": 0, "magnetic_order": "antiferromagnetic"}, "notes_on_the_results": {"notes": ["In the calculated order, spins are opposed in all of the Cm–Cm pairs at 4.32 Å and in all at 5.63 Å. The real crystal's pattern can be another.", "It isn't an altermagnet, since a translation takes one spin's atoms to the other's, which makes the two spins' bands the same at every k-point. Of the orders that were searched, the best altermagnet lies 5.4 meV per Cm higher. That compares the best order of each sort on the structure and k-points of the search's rougher runs, and so leaves out what each gains by relaxing.", "The remaining notes are on the crystal's structure and ground state.", "The ground state's band edges weren't searched for again with spin–orbit coupling, so its gap with that may be too wide."]}}